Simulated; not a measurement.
{"formula": "TiV3B4", "space_group": "Pmm2", "property": "Bader charges", "method": {"name": "r²SCAN, with Bader's analysis of the density", "program": "our DFT code", "known_error": "In our tests on over 100 crystals, our DFT code's and VASP's mean charges of an element differed by 0.01 e in the median, and by about 0.3 e at most, in perchlorates, where our DFT code's match a calculation with all the electrons."}, "notes": ["Sites are numbered by element in the order of the structure's list, and are given only where an element's atoms differ by 0.05 e or more.", "A Bader charge is not an oxidation state: in a salt it's usually smaller, and in an alloy it also counts how the atoms share the space.", "Our own script averages the atoms' charges, and gives any maximum of the density on a bond between two like atoms of a non-metal or metalloid to those atoms.", "Electrons between the atoms, as in an electride, count as an atom's unless the density has a maximum there."], "values": {"mean_charges_e": {"Ti": 1.4, "V": 1.04, "B": -1.13}, "charges_of_unlike_sites_e": {"V1": 1.1, "V2": 1.1, "V3": 0.93, "B1": -1.14, "B2": -1.09, "B3": -1.09, "B4": -1.2}, "mean_basin_volumes_Å3": {"Ti": 8.7, "V": 9.3, "B": 9.5}}, "structure": {"cell": {"a": 2.982, "b": 3.072, "c": 8.151}, "sites": [["Ti", "1a", 0, 0, 0], ["V", "1b", 0, 0.5, 0.4979], ["V", "1c", 0.5, 0, 0.7003], ["V", "1d", 0.5, 0.5, 0.21], ["B", "1a", 0, 0, 0.2925], ["B", "1b", 0, 0.5, 0.7833], ["B", "1c", 0.5, 0, 0.4149], ["B", "1d", 0.5, 0.5, 0.9032]], "relaxed_in": "r²SCAN", "starting_structure": "a guess, made by putting other elements into another crystal's structure, and relaxing or resizing it with learned potentials"}, "ground_state": {"method": "r²SCAN", "program": "our DFT code", "energy_above_hull_meV_per_atom": 10, "magnetic_order": "none"}, "run_times": {"this_property": ["Our DFT code, r²SCAN single point with Bader charges (8 atoms, 1,170 k-points): 27 s on 4 vCPUs (AMD EPYC)."]}}